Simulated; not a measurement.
{"formula": "Ac3AuO6", "space_group": "P2/m", "property": "orbital make-up of the electronic states", "method": {"name": "r²SCAN, with Löwdin's projections of the states", "program": "our DFT code", "known_error": "In our tests on 61 crystals, our DFT code and VASP agreed within 0.05 eV on a centre and 1 point on a share nine times in ten, but another choice of orbitals often changes a share by 10 to 60% of itself, and typically moves a centre by 0.1 eV, or by 0.3 for an early metal's d and 0.7 for a metal's p."}, "notes": ["Our DFT code projects the states on free atoms' orbitals, made orthogonal by Löwdin's method, and our own script averages over energy, so counts and shares are approximate.", "A shell's centre is the mean energy of the middle 80% of its filled states, over all its element's atoms, and its marks are the means around their 10% and 90% points. Its count includes its share of the bonds, so a formally empty shell has one too.", "What a shell has below the lowest energy that is counted, as in the 2s bands of N, O and F, is left out, so its count can be short.", "Energies are from the valence-band top, and states are counted down to −12 eV. A shell may have gaps between its marks, so its centre is a mean and needn't be a level. Weight in a distant band can pull a mark far out, and the centre too.", "The shares of the highest filled and the lowest empty state are means over any states that are degenerate with them. Those within 0.3 eV can differ, since a flatter band nearby can outweigh that state.", "The rest of the states lies in shells that aren't named, such as most elements' outer s, or in no orbital, as between the atoms. Most metals' empty p shells aren't projected on, so their neighbours' counts and shares take in part of that weight.", "The d shell of Ac is wide enough to take in part of the neighbours' states, so its weight in the filled states can be too high.", "The f shell of Ac is empty in the free atom, so its count is mixed in from other states, and its weight in the filled states depends much on the projection.", "r²SCAN puts the empty f levels of Ac too low, so their share of the lowest empty states can be too high.", "These states are calculated without spin–orbit coupling, which would split Au 5d.", "The remaining notes are on the crystal's structure and ground state.", "In our tests on compounds of Rh, Ir, Pd, Pt or Au with oxygen or a halogen, the gap in r²SCAN was typically 30 to 50% narrower than HSE06's, which may itself be too wide."], "values": {"filled_shells": {"Au 5d": {"electrons_per_atom": 8.8, "centre_eV": -3.92, "lower_mark_eV": -5.5, "upper_mark_eV": -0.7}, "Ac 6d": {"electrons_per_atom": 1.1, "centre_eV": -2.13, "lower_mark_eV": -4.3, "upper_mark_eV": -0.8}, "Ac 5f": {"electrons_per_atom": 0.4, "centre_eV": -1.56, "lower_mark_eV": -4.1, "upper_mark_eV": -0.5}, "O 2p": {"electrons_per_atom": 4.7, "centre_eV": -1.72, "lower_mark_eV": -4.3, "upper_mark_eV": -0.5}}, "shares_within_0.3_eV_of_the_valence_band_top_percent": {"O 2p": 73, "Au 5d": 17, "Ac 5f": 3, "Ac 6d": 2, "the rest": 4}, "shares_within_0.3_eV_of_the_conduction_band_bottom_percent": {"O 2p": 39, "Au 5d": 36, "Ac 6d": 11, "Ac 5f": 3, "the rest": 12}, "shares_of_the_highest_filled_state_percent": {"O 2p": 70, "Au 5d": 22, "Ac 5f": 3, "the rest": 4}, "shares_of_the_lowest_empty_state_percent": {"O 2p": 36, "Au 5d": 35, "Ac 6d": 11, "Ac 5f": 4, "the rest": 14}}, "structure": {"cell": {"a": 4.155, "b": 5.884, "c": 7.173, "beta": 104.05}, "sites": [["Au", "1a", 0, 0, 0], ["Ac", "1c", 0, 0, 0.5], ["Ac", "2n", 0.3874, 0.5, 0.2218], ["O", "2l", 0.5, 0.2546, 0.5], ["O", "4o", 0.1337, 0.2459, 0.8375]], "relaxed_in": "r²SCAN", "starting_structure": "a guess, made by putting other elements into another crystal's structure, and relaxing or resizing it with learned potentials"}, "ground_state": {"method": "r²SCAN", "program": "our DFT code", "energy_above_hull_meV_per_atom": 0, "magnetic_order": "none"}, "notes_on_the_results": {"notes": ["The remaining notes are on the crystal's structure and ground state.", "The crystal's relaxation began in space group P-1 with 10 atoms in the primitive cell, and ended within 0.03 Å of the higher symmetry of space group P2/m."]}, "run_times": {"this_property": ["Our DFT code, r²SCAN single point with density of states (10 atoms, 120 k-points, 1,120-point k-mesh for the density of states): 73 s on 16 vCPUs (Intel Xeon)."]}}